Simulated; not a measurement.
{"formula": "Ti5P2Te4", "space_group": "R-3m", "property": "Bader charges", "method": {"name": "r²SCAN+rVV10, with Bader's analysis of the density", "program": "our DFT code", "known_error": "In our tests on over 100 crystals, our DFT code's and VASP's mean charges of an element differed by 0.01 e in the median, and by about 0.3 e at most, in perchlorates, where our DFT code's match a calculation with all the electrons."}, "notes": ["Sites are numbered by element in the order of the structure's list, and are given only where an element's atoms differ by 0.05 e or more.", "A Bader charge is not an oxidation state: in a salt it's usually smaller, and in an alloy it also counts how the atoms share the space.", "Our own script averages the atoms' charges, and gives any maximum of the density on a bond between two like atoms of a non-metal or metalloid to those atoms.", "Electrons between the atoms, as in an electride, count as an atom's unless the density has a maximum there.", "The values leave out spin–orbit coupling."], "values": {"mean_charges_e": {"Ti": 1.41, "P": -1.73, "Te": -0.9}, "charges_of_unlike_sites_e": {"Ti1": 1.29, "Ti2": 1.42, "Ti3": 1.47, "Te1": -0.64, "Te2": -1.16}, "mean_basin_volumes_Å3": {"Ti": 10.6, "P": 22.4, "Te": 31.8}}, "structure": {"cell": {"a": 3.65, "c": 58.514}, "sites": [["Ti", "3a", 0, 0, 0], ["Ti", "6c", 0, 0, 0.0631], ["Ti", "6c", 0, 0, 0.4399], ["P", "6c", 0, 0, 0.249], ["Te", "6c", 0, 0, 0.1375], ["Te", "6c", 0, 0, 0.3637]], "relaxed_in": "r²SCAN+rVV10", "starting_structure": "a guess, made by putting other elements into another crystal's structure, and relaxing or resizing it with learned potentials"}, "ground_state": {"method": "r²SCAN+rVV10", "program": "our DFT code", "energy_above_hull_meV_per_atom": 29, "magnetic_order": "none"}, "run_times": {"this_property": ["Our DFT code, r²SCAN+rVV10 single point with Bader charges (11 atoms, 392 k-points): 13 s on 16 vCPUs (AMD EPYC)."]}}